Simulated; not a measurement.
{"material": "R-3 ZnSnF₆(01-12) on Ia-3 Ho₂O₃(100)", "family": "junctions of semiconductors and insulators", "design": {"substrate": "Ho2O3", "film": "ZnSnF6", "fit": 1}, "method": "One abrupt interface between two stoichiometric slabs in vacuum, at 0 K, with the film strained to the substrate. Indices are on the axes of each space group's standard setting. Each crystal was relaxed beforehand in r²SCAN+rVV10 in VASP. The learned potential PET-MAD ranked its faces and endings, and with D3 chose the arrangement, and but for magnetic metals and some other magnets set the film's thinning and inner displacements and each slab's far face, which DFT holds as they are. r²SCAN+rVV10 in our DFT code (PAW, 480 eV, dipole correction) relaxed up to 6 Å on each side of the interface, and the same atoms of each slab alone, for up to three pairs of endings. The values are those of the pair with the highest work of separation less the cost of its two cuts, which is the potential's less what the bare slabs gain in DFT. Band edges are those of the unstrained bulk crystals in HSE06, plus any spin–orbit shift from r²SCAN in VASP, lined up by the atoms' potentials in each slab's middle, and followed to the interface along any field there.", "check_against_measurements": {"summary": "The valence offsets were compared with published measurements on 103 pairs, whatever face was measured, and the conduction offsets on 40, many of them derived from measured gaps. They were 0.91 and 0.93 eV off (root mean square). Half of the valence offsets were within 0.38 eV, but 19 missed by over 1 eV, and the worst by 3.9 eV. Sorted afterwards, those with a face that is said to be made neutral by a partly filled plane, or with a warning of a field, did no better than predicting no change, and those with a gap of over 6 eV were about 1.2 eV off. The work and the dipole are unchecked. About a fifth of the library was added after this comparison: most of its magnets, ordered alloys and semimetals, every crystal of over 24 atoms, and those with Pr, Nd or a noble gas.", "properties": {"valence offset": {"bar": "missed, with a mean error in a change of 0.92 eV, against a bar of 0.35 and 1.76 for predicting no change", "least_change_taken_as_resolved": "0.95 eV"}, "conduction offset": {"bar": "missed, with a mean error in a change of 0.70 eV, against a bar of 0.35 and 1.42 for predicting no change", "least_change_taken_as_resolved": "0.95 eV"}}}, "known_limit": "Where our DFT code holds a lanthanide's 4f shell in the core, it uses pslibrary's PAW files with an added f projector. That projector was set by agreement with VASP, so a repeat in VASP isn't wholly independent. Our DFT code often warns that a k-mesh, which is shifted off Γ, lacks the crystal's symmetry. For 107 bulk crystals with that warning, the HSE06 gaps were within 0.1 eV of VASP's. Its effect on the slabs is untested.", "warnings": ["The 4f electrons of Ho are held in the core, as for a trivalent atom, by pslibrary's PAW files with an added f projector that was set by agreement with VASP.", "Only those faces of Ho₂O₃ that have small cells were tried, so it may have one of lower energy.", "Nothing tests how far the two crystals would react in time, or whether this interface could be grown. Other faces, endings or oxygen contents can give very different values."], "caution": "Some of these results are doubtful; see the notes after them.", "substrate": {"formula": "Ho2O3", "space_group": "Ia-3", "lattice_lengths_A": [10.5, 10.5, 10.5], "face": "(100)", "cells_in_the_ending": 1, "outer_planes_before_relaxing": "O₂, Ho₂ at 1.3 Å, Ho₂ at 1.6 Å, O₆ at 2.4 Å (the cut goes through a plane of O₈, and leaves it partly filled, with O₂)", "on_the_relaxed_bare_face": "each element's outermost atom lies at a depth of 0.0 Å for O and 1.1 Å for Ho", "hse06_gap_eV": 5.54, "r2scan_rvv10_gap_without_spin_orbit_coupling_eV": 4.48, "spin_orbit_coupling_included": true, "bare_ionisation_energy_eV": 7.54, "bare_electron_affinity_eV": 2.01}, "film": {"formula": "ZnSnF6", "space_group": "R-3", "lattice_lengths_A": [5.0, 5.0, 13.991], "face": "(01-12)", "cells_in_the_ending": 1, "outer_planes_before_relaxing": "F, F₂ at 1.3 Å, ZnSn at 1.8 Å, F₂ at 2.4 Å (the cut goes through a plane of F₂, and leaves it partly filled, with F)", "on_the_relaxed_bare_face": "each element's outermost atom lies at a depth of 0.0 Å for F, 1.8 Å for Sn and 2.0 Å for Zn", "note": "The lattice lengths are the unstrained crystal's, and the bare levels the strained film's.", "hse06_gap_eV": 6.33, "r2scan_rvv10_gap_without_spin_orbit_coupling_eV": 4.55, "spin_orbit_coupling_included": true, "bare_ionisation_energy_eV": 11.95, "bare_electron_affinity_eV": 5.63}, "fit": "4 cells of ZnSnF₆(01-12) on 1 of Ho₂O₃(100), with [2-1-10] along [001], in 110.2 Å² and 320 atoms; the film is strained by +5.0% and −4.3% in the plane and +0.6% along its normal", "values": {"valence_offset_eV": -3.48, "conduction_offset_eV": -2.69, "work_of_separation_J_per_m2": 1.51, "shortest_distance_across_A": 1.89, "interface_dipole_eV": 0.93, "alignment": "staggered (type II), with the lower conduction edge in ZnSnF₆ and the higher valence edge in Ho₂O₃"}, "standard_errors": {}, "definitions": {"valence_offset_eV": "The film's valence edge less the substrate's.", "conduction_offset_eV": "The film's conduction edge less the substrate's.", "work_of_separation_J_per_m2": "The energy to part the interface into two relaxed slabs, with the film still strained.", "shortest_distance_across_A": "The shortest distance between an atom of the substrate and one of the film.", "interface_dipole_eV": "How far joining raises the film's levels against the substrate's, from where a common vacuum level puts them."}, "search": ["the learned potential PET-MAD, with D3's dispersion, relaxed 96 placings of 2 pairs of endings, and has a work of separation of 1.58 J/m² for this one", "Ho₂O₃ ends, before relaxing and in one cell of its face, in O₂, Ho₂ at 1.3 Å, Ho₂ at 1.6 Å, O₆ at 2.4 Å (the cut goes through a plane of O₈, and leaves it partly filled, with O₂)", "ZnSnF₆ ends, before relaxing and in one cell of its face, in F, F₂ at 1.3 Å, ZnSn at 1.8 Å, F₂ at 2.4 Å (the cut goes through a plane of F₂, and leaves it partly filled, with F)", "the potential has no spin, and was given Y in place of Ho"], "other_endings": ["in the same DFT with Ho₂O₃ ending in O, Ho₂ at 1.3 Å, Ho₂ at 1.6 Å, O₇ at 2.5 Å (the cut goes through a plane of O₈, and leaves it partly filled, with O), which ranks 0.57 J/m² behind: valence offset −5.21 eV, conduction offset −4.42 eV, dipole +1.23 eV and work of separation 1.10 J/m², with a bare ionisation energy of 5.51 eV for Ho₂O₃ and Sn–O nearest across (its joined cell's furthest atom, of F, moved 2.90 Å; less sure, for a field in a slab, states deep in a bare slab's gap, a rearranged joined cell, a rearranged bare slab and the start of a reaction or of mixing)"], "bonding": "shortest distance across 1.89 Å (Sn–O, the film's atom first); contacts within 1.17 times their covalent radii and 0.7 Å of both atoms' shortest: Sn–O 1.8 per nm² at 1.89–1.99 Å, Zn–O 0.9 per nm² at 1.95 Å, F–Ho 10.0 per nm² at 2.28–2.78 Å", "structure": {"cell_A": [[10.5, 0.0, 0.0], [0.0, 10.5, 0.0], [0.0, 0.0, 56.0]], "symbols": "O O Ho Ho Ho Ho O O O O O O O O O O Ho Ho Ho Ho Ho Ho Ho Ho O O O O O O O O O O O O Ho Ho Ho Ho Ho Ho Ho Ho O O O O O O O O O O O O Ho Ho Ho Ho Ho Ho Ho Ho O O O O O O O O O O O O Ho Ho Ho Ho Ho Ho Ho Ho O O O O O O O O O O O O Ho Ho Ho Ho Ho Ho Ho Ho O O O O O O O O O O O O Ho Ho Ho Ho Ho Ho Ho Ho O O O O O O O O O O O O Ho Ho Ho Ho Ho Ho Ho Ho O O O O O O O O O O Ho Ho Ho Ho O O F F F Zn Sn F F F F F F Zn Sn F F F F F F Zn Sn F F F F F F Zn Sn F F F F F F Zn Sn F F F F F F Zn Sn F F F F F F Zn Sn F F F F F F Zn Sn F F F F F F Zn Sn F F F F F F Zn Sn F F F F F F Zn Sn F F F F F F Zn Sn F F F F F F Zn Sn F F F F F F Zn Sn F F F F F F Zn Sn F F F F F F Zn Sn F F F F F F Zn Sn F F F F F F Zn Sn F F F F F F Zn Sn F F F F F F Zn Sn F F F", "substrate_atoms": 160, "positions_from_the_learned_potential_A": [[8.85, 6.67, 7.22], [3.6, 9.08, 7.22], [4.66, 7.72, 8.39], [9.91, 8.03, 8.39], [2.77, 10.4, 8.66], [8.02, 5.36, 8.66], [1.24, 8.83, 9.4], [9.36, 3.8, 9.53], [6.49, 6.92, 9.41], [4.11, 1.45, 9.53], [3.59, 6.32, 9.59], [8.84, 9.43, 9.59], [6.58, 4.08, 9.93], [1.33, 1.18, 9.93], [9.35, 6.61, 9.98], [4.09, 9.14, 9.98], [7.81, 7.96, 10.95], [7.98, 2.77, 10.88], [2.74, 2.49, 10.88], [2.55, 7.79, 10.95], [5.15, 0.3, 11.02], [10.4, 4.95, 11.01], [0.03, 10.23, 10.89], [5.27, 5.52, 10.89], [9.38, 1.3, 12.01], [4.13, 3.96, 12.02], [6.36, 9.26, 12.05], [1.11, 6.5, 12.05], [3.66, 1.14, 12.35], [1.59, 9.36, 12.33], [6.84, 6.39, 12.33], [8.91, 4.12, 12.35], [3.96, 6.82, 12.46], [6.53, 1.61, 12.25], [9.21, 8.94, 12.46], [1.27, 3.64, 12.25], [2.63, 5.23, 13.25], [7.88, 0.02, 13.25], [10.2, 2.61, 13.59], [0.32, 7.91, 13.61], [5.57, 7.84, 13.61], [4.94, 2.64, 13.59], [7.87, 5.25, 13.97], [2.62, 0.0, 13.97], [6.51, 3.66, 14.77], [3.98, 8.91, 14.77], [1.26, 1.59, 14.77], [9.23, 6.84, 14.77], [6.84, 9.36, 14.89], [8.91, 1.14, 14.89], [3.66, 4.11, 14.89], [1.59, 6.39, 14.89], [1.14, 9.23, 15.22], [6.39, 6.51, 15.22], [4.11, 1.26, 15.22], [9.36, 3.98, 15.22], [2.62, 2.62, 16.25], [2.62, 7.87, 16.25], [7.87, 7.87, 16.25], [7.87, 2.62, 16.25], [0.0, 5.59, 16.25], [5.25, 10.16, 16.25], [5.25, 4.91, 16.25], [0.0, 0.34, 16.25], [4.11, 6.51, 17.29], [9.36, 9.23, 17.29], [1.14, 3.98, 17.29], [6.39, 1.26, 17.29], [8.91, 6.39, 17.61], [6.84, 4.11, 17.61], [1.59, 1.14, 17.61], [3.66, 9.36, 17.61], [9.23, 1.59, 17.74], [1.26, 6.84, 17.74], [3.98, 3.66, 17.74], [6.51, 8.91, 17.74], [7.87, 0.0, 18.54], [2.62, 5.25, 18.54], [4.91, 7.87, 18.88], [5.59, 2.62, 18.88], [0.34, 2.62, 18.88], [10.16, 7.87, 18.88], [2.62, 0.0, 19.22], [7.87, 5.25, 19.22], [1.26, 8.91, 20.02], [9.23, 3.66, 20.02], [6.51, 6.84, 20.02], [3.98, 1.59, 20.02], [1.59, 4.11, 20.14], [3.66, 6.39, 20.14], [8.91, 9.36, 20.14], [6.84, 1.14, 20.14], [6.39, 3.98, 20.47], [1.14, 1.26, 20.47], [9.36, 6.51, 20.47], [4.11, 9.23, 20.47], [7.87, 7.87, 21.5], [7.87, 2.62, 21.5], [2.62, 2.62, 21.5], [2.62, 7.87, 21.5], [5.25, 0.34, 21.5], [0.0, 4.91, 21.5], [0.0, 10.16, 21.5], [5.25, 5.59, 21.5], [9.36, 1.26, 22.54], [4.11, 3.98, 22.54], [6.39, 9.23, 22.54], [1.14, 6.51, 22.54], [3.66, 1.14, 22.86], [1.59, 9.36, 22.86], [6.84, 6.39, 22.86], [8.91, 4.11, 22.86], [3.98, 6.84, 22.99], [6.51, 1.59, 22.99], [9.23, 8.91, 22.99], [1.26, 3.66, 22.99], [2.63, 5.22, 23.82], [7.88, 0.02, 23.82], [10.18, 2.61, 24.17], [0.3, 7.86, 24.2], [5.56, 7.9, 24.21], [4.91, 2.64, 24.17], [7.9, 5.29, 24.53], [2.66, 10.48, 24.53], [6.54, 3.68, 25.24], [4.01, 8.94, 25.57], [1.32, 1.58, 25.27], [9.25, 6.84, 25.57], [6.84, 9.39, 25.47], [8.89, 1.18, 25.35], [3.62, 4.07, 25.4], [1.58, 6.36, 25.43], [1.17, 9.19, 25.68], [6.39, 6.55, 25.71], [4.18, 1.27, 25.78], [9.41, 4.0, 25.74], [2.67, 2.55, 26.92], [2.5, 7.77, 26.89], [7.74, 7.96, 26.98], [7.9, 2.7, 26.82], [0.14, 5.5, 26.85], [5.41, 10.26, 26.88], [5.22, 4.96, 26.77], [0.01, 0.29, 26.75], [3.91, 6.4, 27.67], [9.15, 9.38, 27.67], [1.19, 3.9, 28.07], [6.47, 1.39, 28.12], [6.91, 4.27, 28.05], [1.58, 1.06, 28.14], [9.34, 1.62, 28.04], [1.22, 6.7, 28.26], [4.09, 3.63, 28.24], [6.47, 9.1, 28.31], [8.04, 0.02, 29.14], [2.72, 5.31, 29.17], [5.85, 3.1, 29.47], [0.33, 2.25, 29.43], [1.79, 4.0, 31.07], [8.58, 2.4, 30.29], [7.43, 4.59, 48.78], [9.15, 2.73, 47.47], [9.81, 0.12, 47.43], [5.47, 1.72, 46.82], [8.12, 4.38, 47.02], [6.48, 3.35, 46.5], [7.17, 0.79, 46.43], [8.72, 4.18, 45.13], [9.96, 1.55, 45.0], [6.37, 4.92, 43.73], [7.1, 2.29, 43.72], [8.08, 3.95, 43.19], [5.45, 1.33, 43.19], [9.05, 0.37, 42.67], [9.78, 2.98, 42.66], [6.16, 1.09, 41.36], [7.37, 3.74, 41.32], [8.99, 1.85, 40.03], [9.74, 4.46, 40.01], [5.45, 0.88, 39.49], [8.08, 3.51, 39.49], [6.43, 2.55, 38.97], [7.15, 5.17, 38.95], [8.79, 3.27, 37.65], [9.99, 0.67, 37.61], [6.37, 4.03, 36.33], [7.11, 1.39, 36.3], [8.07, 3.07, 35.81], [5.46, 0.44, 35.83], [9.08, 4.71, 35.23], [9.78, 2.07, 35.22], [6.25, 0.16, 34.01], [7.31, 2.84, 33.9], [8.98, 0.86, 32.76], [9.82, 3.51, 32.71], [0.16, 10.36, 32.14], [8.13, 2.56, 32.14], [6.33, 1.5, 31.39], [6.86, 4.09, 31.48], [10.02, 0.04, 30.31], [7.43, 9.84, 48.78], [9.15, 7.98, 47.47], [9.81, 5.37, 47.43], [5.47, 6.97, 46.82], [8.12, 9.63, 47.02], [6.48, 8.6, 46.5], [7.17, 6.04, 46.43], [8.72, 9.43, 45.13], [9.96, 6.8, 45.0], [6.37, 10.17, 43.73], [7.1, 7.54, 43.72], [8.08, 9.2, 43.19], [5.45, 6.58, 43.19], [9.05, 5.62, 42.67], [9.78, 8.23, 42.66], [6.16, 6.34, 41.36], [7.37, 8.99, 41.32], [8.99, 7.1, 40.03], [9.74, 9.71, 40.01], [5.45, 6.13, 39.49], [8.08, 8.76, 39.49], [6.43, 7.8, 38.97], [7.15, 10.42, 38.95], [8.79, 8.52, 37.65], [9.99, 5.92, 37.61], [6.37, 9.28, 36.33], [7.11, 6.64, 36.3], [8.07, 8.31, 35.77], [5.44, 5.69, 35.82], [9.07, 9.95, 35.22], [9.77, 7.32, 35.23], [6.2, 5.48, 33.99], [7.46, 7.99, 33.76], [9.09, 6.01, 32.14], [9.78, 8.62, 32.52], [0.48, 4.99, 32.16], [8.09, 7.72, 31.91], [6.38, 6.82, 31.51], [7.14, 9.5, 31.44], [8.58, 7.81, 30.03], [2.18, 4.59, 48.78], [3.9, 2.73, 47.47], [4.56, 0.12, 47.43], [0.22, 1.72, 46.82], [2.87, 4.38, 47.02], [1.23, 3.35, 46.5], [1.92, 0.79, 46.43], [3.47, 4.18, 45.13], [4.71, 1.55, 45.0], [1.12, 4.92, 43.73], [1.85, 2.29, 43.72], [2.83, 3.95, 43.19], [0.2, 1.33, 43.19], [3.8, 0.37, 42.67], [4.53, 2.98, 42.66], [0.92, 1.09, 41.36], [2.12, 3.74, 41.32], [3.74, 1.85, 40.03], [4.49, 4.46, 40.01], [0.2, 0.88, 39.49], [2.83, 3.51, 39.49], [1.18, 2.55, 38.97], [1.9, 5.17, 38.95], [3.54, 3.27, 37.65], [4.74, 0.67, 37.61], [1.12, 4.03, 36.33], [1.86, 1.39, 36.3], [2.82, 3.07, 35.79], [0.21, 0.43, 35.79], [3.82, 4.72, 35.23], [4.51, 2.08, 35.25], [0.93, 0.22, 33.93], [2.08, 2.91, 33.86], [3.76, 0.92, 32.71], [4.52, 3.53, 32.66], [5.46, 10.47, 32.27], [2.88, 2.6, 32.05], [1.28, 1.48, 31.48], [4.7, 4.99, 30.41], [3.85, 2.07, 30.39], [2.18, 9.84, 48.78], [3.9, 7.98, 47.47], [4.56, 5.37, 47.43], [0.22, 6.97, 46.82], [2.87, 9.63, 47.02], [1.23, 8.6, 46.5], [1.92, 6.04, 46.43], [3.47, 9.43, 45.13], [4.71, 6.8, 45.0], [1.12, 10.17, 43.73], [1.85, 7.54, 43.72], [2.83, 9.2, 43.19], [0.2, 6.58, 43.19], [3.8, 5.62, 42.67], [4.53, 8.23, 42.66], [0.92, 6.34, 41.36], [2.12, 8.99, 41.32], [3.74, 7.1, 40.03], [4.49, 9.71, 40.01], [0.2, 6.13, 39.49], [2.83, 8.76, 39.49], [1.18, 7.8, 38.97], [1.9, 10.42, 38.95], [3.54, 8.52, 37.65], [4.74, 5.92, 37.61], [1.12, 9.28, 36.33], [1.86, 6.64, 36.3], [2.83, 8.32, 35.83], [0.2, 5.68, 35.79], [3.85, 9.94, 35.24], [4.52, 7.34, 35.21], [1.0, 5.48, 33.97], [2.1, 8.13, 33.93], [3.63, 6.19, 32.78], [4.51, 8.79, 32.37], [5.33, 5.3, 32.23], [2.76, 7.83, 32.11], [1.16, 6.77, 31.59], [1.91, 9.47, 31.49], [3.3, 7.39, 30.29]], "relaxed_positions_A": [[8.85, 6.67, 7.22], [3.6, 9.08, 7.22], [4.66, 7.72, 8.39], [9.91, 8.03, 8.39], [2.77, 10.4, 8.66], [8.02, 5.36, 8.66], [1.24, 8.83, 9.4], [9.36, 3.8, 9.53], [6.49, 6.92, 9.41], [4.11, 1.45, 9.53], [3.59, 6.32, 9.59], [8.84, 9.43, 9.59], [6.58, 4.08, 9.93], [1.33, 1.18, 9.93], [9.35, 6.61, 9.98], [4.09, 9.14, 9.98], [7.81, 7.96, 10.95], [7.98, 2.77, 10.88], [2.74, 2.49, 10.88], [2.55, 7.79, 10.95], [5.15, 0.3, 11.02], [10.4, 4.95, 11.01], [0.03, 10.23, 10.89], [5.27, 5.52, 10.89], [9.38, 1.3, 12.01], [4.13, 3.96, 12.02], [6.36, 9.26, 12.05], [1.11, 6.5, 12.05], [3.66, 1.14, 12.35], [1.59, 9.36, 12.33], [6.84, 6.39, 12.33], [8.91, 4.12, 12.35], [3.96, 6.82, 12.46], [6.53, 1.61, 12.25], [9.21, 8.94, 12.46], [1.27, 3.64, 12.25], [2.63, 5.23, 13.25], [7.88, 0.02, 13.25], [10.2, 2.61, 13.59], [0.32, 7.91, 13.61], [5.57, 7.84, 13.61], [4.94, 2.64, 13.59], [7.87, 5.25, 13.97], [2.62, 0.0, 13.97], [6.51, 3.66, 14.77], [3.98, 8.91, 14.77], [1.26, 1.59, 14.77], [9.23, 6.84, 14.77], [6.84, 9.36, 14.89], [8.91, 1.14, 14.89], [3.66, 4.11, 14.89], [1.59, 6.39, 14.89], [1.14, 9.23, 15.22], [6.39, 6.51, 15.22], [4.11, 1.26, 15.22], [9.36, 3.98, 15.22], [2.62, 2.62, 16.25], [2.62, 7.87, 16.25], [7.87, 7.87, 16.25], [7.87, 2.62, 16.25], [0.0, 5.59, 16.25], [5.25, 10.16, 16.25], [5.25, 4.91, 16.25], [0.0, 0.34, 16.25], [4.11, 6.51, 17.29], [9.36, 9.23, 17.29], [1.14, 3.98, 17.29], [6.39, 1.26, 17.29], [8.91, 6.39, 17.61], [6.84, 4.11, 17.61], [1.59, 1.14, 17.61], [3.66, 9.36, 17.61], [9.23, 1.59, 17.74], [1.26, 6.84, 17.74], [3.98, 3.66, 17.74], [6.51, 8.91, 17.74], [7.87, 0.0, 18.54], [2.62, 5.25, 18.54], [4.91, 7.87, 18.88], [5.59, 2.62, 18.88], [0.34, 2.62, 18.88], [10.16, 7.87, 18.88], [2.62, 0.0, 19.22], [7.87, 5.25, 19.22], [1.26, 8.91, 20.02], [9.23, 3.66, 20.02], [6.51, 6.84, 20.02], [3.98, 1.59, 20.02], [1.59, 4.11, 20.14], [3.66, 6.39, 20.14], [8.91, 9.36, 20.14], [6.84, 1.14, 20.14], [6.39, 3.98, 20.47], [1.14, 1.26, 20.47], [9.36, 6.51, 20.47], [4.11, 9.23, 20.47], [7.87, 7.87, 21.5], [7.87, 2.62, 21.5], [2.62, 2.62, 21.5], [2.62, 7.87, 21.5], [5.25, 0.34, 21.5], [0.0, 4.91, 21.5], [0.0, 10.16, 21.5], [5.25, 5.59, 21.5], [9.36, 1.26, 22.54], [4.11, 3.98, 22.54], [6.39, 9.23, 22.54], [1.14, 6.51, 22.54], [3.66, 1.14, 22.86], [1.59, 9.36, 22.86], [6.84, 6.39, 22.86], [8.91, 4.11, 22.86], [3.98, 6.84, 22.99], [6.51, 1.59, 22.99], [9.23, 8.91, 22.99], [1.26, 3.66, 22.99], [2.63, 5.22, 23.77], [7.88, 0.02, 23.76], [10.17, 2.61, 24.12], [0.31, 7.86, 24.14], [5.56, 7.89, 24.15], [4.91, 2.63, 24.12], [7.9, 5.28, 24.49], [2.67, 10.47, 24.49], [6.54, 3.68, 25.19], [4.03, 8.94, 25.54], [1.32, 1.56, 25.2], [9.26, 6.81, 25.52], [6.84, 9.4, 25.41], [8.88, 1.18, 25.31], [3.62, 4.06, 25.35], [1.59, 6.34, 25.39], [1.18, 9.17, 25.65], [6.4, 6.55, 25.66], [4.18, 1.26, 25.74], [9.41, 3.98, 25.71], [2.67, 2.55, 26.79], [2.51, 7.74, 26.8], [7.74, 7.98, 26.83], [7.91, 2.68, 26.73], [0.15, 5.5, 26.77], [5.42, 10.26, 26.8], [5.24, 4.94, 26.67], [0.02, 0.29, 26.64], [3.92, 6.36, 27.59], [9.16, 9.38, 27.54], [1.2, 3.88, 27.99], [6.5, 1.37, 28.04], [6.89, 4.23, 27.98], [1.59, 1.05, 28.03], [9.35, 1.6, 27.97], [1.24, 6.67, 28.19], [4.11, 3.59, 28.12], [6.51, 9.09, 28.23], [8.08, -0.03, 29.0], [2.74, 5.26, 29.01], [5.82, 3.06, 29.33], [0.36, 2.24, 29.29], [1.77, 4.09, 31.01], [8.67, 2.4, 30.22], [7.41, 4.59, 48.7], [9.13, 2.72, 47.39], [9.8, 0.11, 47.35], [5.45, 1.72, 46.74], [8.11, 4.37, 46.94], [6.47, 3.34, 46.42], [7.15, 0.78, 46.35], [8.7, 4.17, 45.05], [9.94, 1.54, 44.92], [6.36, 4.91, 43.65], [7.08, 2.28, 43.64], [8.06, 3.95, 43.11], [5.44, 1.32, 43.11], [9.04, 0.36, 42.59], [9.76, 2.98, 42.58], [6.15, 1.08, 41.28], [7.35, 3.73, 41.24], [8.98, 1.84, 39.95], [9.72, 4.46, 39.93], [5.43, 0.88, 39.41], [8.06, 3.5, 39.41], [6.41, 2.54, 38.89], [7.14, 5.16, 38.87], [8.77, 3.26, 37.57], [9.98, 0.66, 37.53], [6.35, 4.02, 36.25], [7.09, 1.39, 36.22], [8.05, 3.06, 35.69], [5.44, 0.44, 35.73], [9.03, 4.73, 35.2], [9.77, 2.1, 35.21], [6.19, 0.19, 33.91], [7.33, 2.82, 33.8], [8.95, 0.9, 32.73], [9.72, 3.63, 32.68], [0.13, 10.42, 32.03], [8.13, 2.58, 32.02], [6.31, 1.57, 31.36], [6.86, 4.09, 31.41], [10.02, 0.06, 30.21], [7.41, 9.84, 48.7], [9.13, 7.97, 47.39], [9.8, 5.36, 47.35], [5.45, 6.97, 46.74], [8.11, 9.62, 46.94], [6.47, 8.59, 46.42], [7.15, 6.03, 46.35], [8.7, 9.42, 45.05], [9.94, 6.79, 44.92], [6.36, 10.16, 43.65], [7.08, 7.53, 43.64], [8.06, 9.2, 43.11], [5.44, 6.57, 43.11], [9.04, 5.61, 42.59], [9.76, 8.23, 42.58], [6.15, 6.33, 41.28], [7.35, 8.98, 41.24], [8.98, 7.09, 39.95], [9.72, 9.71, 39.93], [5.43, 6.13, 39.41], [8.06, 8.75, 39.41], [6.41, 7.79, 38.89], [7.14, 10.41, 38.87], [8.77, 8.51, 37.57], [9.98, 5.91, 37.53], [6.35, 9.27, 36.25], [7.09, 6.64, 36.22], [8.05, 8.3, 35.66], [5.44, 5.68, 35.71], [9.04, 9.96, 35.21], [9.77, 7.33, 35.17], [6.17, 5.47, 33.9], [7.44, 7.99, 33.73], [9.05, 6.11, 32.04], [9.7, 8.74, 32.52], [0.41, 5.05, 32.02], [8.08, 7.83, 31.85], [6.41, 6.88, 31.45], [7.08, 9.59, 31.44], [8.61, 8.07, 30.01], [2.16, 4.59, 48.7], [3.88, 2.72, 47.39], [4.55, 0.11, 47.35], [0.2, 1.72, 46.74], [2.86, 4.37, 46.94], [1.22, 3.34, 46.42], [1.9, 0.78, 46.35], [3.45, 4.17, 45.05], [4.69, 1.54, 44.92], [1.11, 4.91, 43.65], [1.83, 2.28, 43.64], [2.81, 3.95, 43.11], [0.19, 1.32, 43.11], [3.79, 0.36, 42.59], [4.51, 2.98, 42.58], [0.9, 1.08, 41.28], [2.1, 3.73, 41.24], [3.73, 1.84, 39.95], [4.47, 4.46, 39.93], [0.18, 0.88, 39.41], [2.81, 3.5, 39.41], [1.16, 2.54, 38.89], [1.89, 5.16, 38.87], [3.52, 3.26, 37.57], [4.73, 0.66, 37.53], [1.1, 4.02, 36.25], [1.84, 1.39, 36.22], [2.8, 3.05, 35.67], [0.18, 0.43, 35.71], [3.78, 4.73, 35.22], [4.52, 2.09, 35.19], [0.88, 0.21, 33.87], [2.05, 2.89, 33.79], [3.67, 0.99, 32.66], [4.44, 3.59, 32.7], [5.36, 10.57, 32.14], [2.83, 2.7, 31.96], [1.23, 1.56, 31.42], [4.6, 4.83, 30.36], [3.85, 2.09, 30.37], [2.16, 9.84, 48.7], [3.88, 7.97, 47.39], [4.55, 5.36, 47.35], [0.2, 6.97, 46.74], [2.86, 9.62, 46.94], [1.22, 8.59, 46.42], [1.9, 6.03, 46.35], [3.45, 9.42, 45.05], [4.69, 6.79, 44.92], [1.11, 10.16, 43.65], [1.83, 7.53, 43.64], [2.81, 9.2, 43.11], [0.19, 6.57, 43.11], [3.79, 5.61, 42.59], [4.51, 8.23, 42.58], [0.9, 6.33, 41.28], [2.1, 8.98, 41.24], [3.73, 7.09, 39.95], [4.47, 9.71, 39.93], [0.18, 6.13, 39.41], [2.81, 8.75, 39.41], [1.16, 7.79, 38.89], [1.89, 10.41, 38.87], [3.52, 8.51, 37.57], [4.73, 5.91, 37.53], [1.1, 9.27, 36.25], [1.84, 6.64, 36.22], [2.81, 8.31, 35.71], [0.19, 5.68, 35.71], [3.82, 9.96, 35.17], [4.53, 7.35, 35.19], [0.93, 5.5, 33.9], [2.14, 8.17, 33.82], [3.67, 6.25, 32.68], [4.44, 8.87, 32.21], [5.36, 5.3, 32.09], [2.75, 7.84, 31.97], [1.09, 6.84, 31.54], [1.85, 9.48, 31.42], [3.33, 7.29, 30.2]], "largest_force_eV_per_A": 0.076}, "notes_on_the_results": {"warnings": ["Ho₂O₃'s bare levels, and so the dipole, are those of its partly filled plane, and may be far from a real surface's. So may the line-up, where the crystals hardly bond.", "ZnSnF₆'s bare levels, and so the dipole, are those of its partly filled plane, and may be far from a real surface's. So may the line-up, where the crystals hardly bond.", "The joined cell has rearranged, moving an atom of O in Ho₂O₃ by 2.3 Å and an atom of F in ZnSnF₆ by 3.0 Å, and another search could end elsewhere.", "The crystals have begun to react or mix, and the values include that. These atoms have lost at least half of their shortest bonds to their own crystal, and are bonded to the other: 1 O of Ho₂O₃ (from Ho to Zn) and 2 F of ZnSnF₆ (from Sn to Ho)."]}, "run_times": ["structure search with the learned potential PET-MAD and D3 (320 atoms): 2,615 s on 16 vCPUs (AMD EPYC).", "r²SCAN+rVV10 potentials and edges of a bulk crystal in our DFT code, 2 runs (8 to 40 atoms): 4 to 13 s each on 16 vCPUs (AMD EPYC, Intel Xeon).", "HSE06 band edges of a bulk crystal in our DFT code (40 atoms): 229 s on 60 vCPUs (Intel Xeon).", "HSE06 band edges of a bulk crystal in our DFT code (8 atoms): 13 s on 16 vCPUs (AMD EPYC).", "r²SCAN+rVV10 relaxation of a slab in our DFT code, 5 runs (160 to 320 atoms): 114 to 2,165 s each on 16 vCPUs (AMD EPYC, Intel Xeon).", "r²SCAN+rVV10 single point of a slab in our DFT code, 5 runs (160 to 320 atoms): 102 to 1,544 s each on 16 vCPUs (AMD EPYC, Intel Xeon)."]}